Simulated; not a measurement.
{"series": "Ordered monolayers: R = phenyl; bare tetragonal SrTiO₃(001), SrO-ended; 3.30 molecules per nm²", "what_changes": "the head", "about": "These values are gathered from the members' own records, and the series may have further members that aren't given here. A pair of members is compared in the methods that have both. The methods disagree on it if two put it in opposite orders, each by more than any stated margin, and it's otherwise too close to tell if one is within that margin. Signs are counted likewise. A percentage is null where the mean size is within the margin. Agreement between methods doesn't show that they're right.", "quantities": [{"quantity": "the energy of the equation, per molecule, in eV", "methods_and_checks": ["Plane-wave PAW DFT in VASP 6.6.1, at 0 K with no vibrations. rev-vdW-DF2 relaxed the structures, and r²SCAN+rVV10, optB88-vdW and BEEF-vdW are single points on those. This slab is thin: with four more planes, one layer's change of work function grew by 0.29 eV (12%), and the energy moved by at most 0.05 eV (4%). These calculations missed our marks against measured monolayers, as their changes of work function are off by 69 to 87%, mostly too negative, and their energies are unchecked. A second, harder search of 55 random layers found a packing over 0.1 eV lower for 3 of them, by up to 0.3 eV (16%). It moved their changes of work function, which depend strongly on the packing, by about 0.14 eV (12%) on average, and by up to 1.6 eV."], "members": [{"member": "R–COOH → RCOO* + H*", "rev-vdW-DF2": -2.47, "r²SCAN+rVV10": -2.73, "optB88-vdW": -2.76, "BEEF-vdW": -2.24}, {"member": "R–NH₂ → RNH₂*", "rev-vdW-DF2": -1.08, "r²SCAN+rVV10": -1.18, "optB88-vdW": -1.27, "BEEF-vdW": -0.85}, {"member": "R–OH → RO* + H*", "rev-vdW-DF2": -1.84, "r²SCAN+rVV10": -2.02, "optB88-vdW": -2.05, "BEEF-vdW": -1.61}, {"member": "R–PO(OH)₂ → RPO₃H* + H*", "note": "Protons moved as it relaxed. In each cell the molecules have given 2 to the face, where by the equation they give 1. The values are of the relaxed structure. One of the face's Sr has moved by 2.3 Å under the layer, and the values include that change of the face.", "rev-vdW-DF2": -3.3, "r²SCAN+rVV10": -3.53, "optB88-vdW": -3.64, "BEEF-vdW": -3.16}, {"member": "R–SH → RS* + H*", "rev-vdW-DF2": -1.7, "r²SCAN+rVV10": -1.9, "optB88-vdW": -1.89, "BEEF-vdW": -1.49}, {"member": "R–SO₃H → RSO₃* + H*", "rev-vdW-DF2": -3.08, "r²SCAN+rVV10": -3.34, "optB88-vdW": -3.39, "BEEF-vdW": -3.03}], "agreement": {"margin": 0.1, "all methods": {"on_each_member's_sign": {"agree": 6, "disagree": 0}, "on_each_pair's_order": {"agree": 15, "disagree": 0}}, "r²SCAN+rVV10 against rev-vdW-DF2": {"on_each_member's_sign": {"agree": 6, "disagree": 0}, "on_each_pair's_order": {"agree": 15, "disagree": 0}, "mean_difference": -0.205, "mean_absolute_difference_as_percent_of_the_mean_size": 9.1, "mean_absolute_difference_in_changes_between_members_as_percent_of_their_mean_size": 6.7}, "optB88-vdW against rev-vdW-DF2": {"on_each_member's_sign": {"agree": 6, "disagree": 0}, "on_each_pair's_order": {"agree": 15, "disagree": 0}, "mean_difference": -0.255, "mean_absolute_difference_as_percent_of_the_mean_size": 11.4, "mean_absolute_difference_in_changes_between_members_as_percent_of_their_mean_size": 7.5}, "BEEF-vdW against rev-vdW-DF2": {"on_each_member's_sign": {"agree": 6, "disagree": 0}, "on_each_pair's_order": {"agree": 15, "disagree": 0}, "mean_difference": 0.182, "mean_absolute_difference_as_percent_of_the_mean_size": 8.1, "mean_absolute_difference_in_changes_between_members_as_percent_of_their_mean_size": 7.5}}}, {"quantity": "the change of work function, in eV", "methods_and_checks": ["Plane-wave PAW DFT in VASP 6.6.1, at 0 K with no vibrations. rev-vdW-DF2 relaxed the structures, and r²SCAN+rVV10, optB88-vdW and BEEF-vdW are single points on those. This slab is thin: with four more planes, one layer's change of work function grew by 0.29 eV (12%), and the energy moved by at most 0.05 eV (4%). These calculations missed our marks against measured monolayers, as their changes of work function are off by 69 to 87%, mostly too negative, and their energies are unchecked. A second, harder search of 55 random layers found a packing over 0.1 eV lower for 3 of them, by up to 0.3 eV (16%). It moved their changes of work function, which depend strongly on the packing, by about 0.14 eV (12%) on average, and by up to 1.6 eV."], "members": [{"member": "R–COOH → RCOO* + H*", "rev-vdW-DF2": 1.32, "r²SCAN+rVV10": 1.47, "optB88-vdW": 1.34, "BEEF-vdW": 1.41}, {"member": "R–NH₂ → RNH₂*", "rev-vdW-DF2": 0.27, "r²SCAN+rVV10": 0.35, "optB88-vdW": 0.27, "BEEF-vdW": 0.26}, {"member": "R–OH → RO* + H*", "rev-vdW-DF2": 2.12, "r²SCAN+rVV10": 2.3, "optB88-vdW": 2.14, "BEEF-vdW": 2.24}, {"member": "R–PO(OH)₂ → RPO₃H* + H*", "note": "Protons moved as it relaxed. In each cell the molecules have given 2 to the face, where by the equation they give 1. The values are of the relaxed structure. One of the face's Sr has moved by 2.3 Å under the layer, and the values include that change of the face.", "rev-vdW-DF2": 1.62, "r²SCAN+rVV10": 1.78, "optB88-vdW": 1.65, "BEEF-vdW": 1.79}, {"member": "R–SH → RS* + H*", "rev-vdW-DF2": 2.92, "r²SCAN+rVV10": 3.11, "optB88-vdW": 2.95, "BEEF-vdW": 3.05}, {"member": "R–SO₃H → RSO₃* + H*", "rev-vdW-DF2": 0.91, "r²SCAN+rVV10": 1.06, "optB88-vdW": 0.92, "BEEF-vdW": 1.03}], "agreement": {"margin": 0.3, "all methods": {"on_each_member's_sign": {"agree": 5, "disagree": 0, "too_close_to_tell": 1}, "on_each_pair's_order": {"agree": 14, "disagree": 0, "too_close_to_tell": 1}}, "r²SCAN+rVV10 against rev-vdW-DF2": {"on_each_member's_sign": {"agree": 5, "disagree": 0, "too_close_to_tell": 1}, "on_each_pair's_order": {"agree": 14, "disagree": 0, "too_close_to_tell": 1}, "mean_difference": 0.152, "mean_absolute_difference_as_percent_of_the_mean_size": 9.9, "mean_absolute_difference_in_changes_between_members_as_percent_of_their_mean_size": 3.8}, "optB88-vdW against rev-vdW-DF2": {"on_each_member's_sign": {"agree": 5, "disagree": 0, "too_close_to_tell": 1}, "on_each_pair's_order": {"agree": 14, "disagree": 0, "too_close_to_tell": 1}, "mean_difference": 0.0183, "mean_absolute_difference_as_percent_of_the_mean_size": 1.2, "mean_absolute_difference_in_changes_between_members_as_percent_of_their_mean_size": 1.2}, "BEEF-vdW against rev-vdW-DF2": {"on_each_member's_sign": {"agree": 5, "disagree": 0, "too_close_to_tell": 1}, "on_each_pair's_order": {"agree": 14, "disagree": 0, "too_close_to_tell": 1}, "mean_difference": 0.103, "mean_absolute_difference_as_percent_of_the_mean_size": 7.0, "mean_absolute_difference_in_changes_between_members_as_percent_of_their_mean_size": 5.9}}}]}